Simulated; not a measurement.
{"property": "segregation of a dopant, solute or vacancy to a planar fault", "host": "IrAl", "host_structure": "B2", "fault": "antiphase boundary on (1 1 0), with a shift of 1/2[1 -1 1]", "guest": "Mo on a site of Ir", "series": ["Guests on sites of Ir at the antiphase boundary on (1 1 0), with a shift of 1/2[1 -1 1] in B2 IrAl"], "definition": "A segregation energy is that of the cell with the guest at a site, less that with it at the reference, 11.7 Å from the fault's middle. A negative one means that the fault binds the guest. As the clean fault relaxed, its two sides moved 0.7 Å sideways from the ideal structure's.", "method": "r²SCAN, with plane waves and PAW, in a fixed periodic cell of 132 sites, in which the faults lie 23 Å apart and the guest 8.5 Å from its images. The learned potential PET-MAD, which knows no charge, relaxed 15 starts, with the guest or its neighbours pushed off each site. r²SCAN relaxed every atom, from each ideal site, keeping each start's symmetry. The plane waves faded out smoothly about a cutoff of 570 eV, with Gaussian smearing of 0.2 eV, and energies are taken to zero width. It was relaxed on 3×3×1 k-points, and its energy is on 9×8×2. The DFT code's search for lower electronic states ran on each final structure, on the coarser mesh, and included magnetic ones. PBEsol and RPBE repeated the main sites as single points on r²SCAN's structures, at 330 and 330 eV. The structures were scaled by 0.999 for PBEsol and 1.013 for RPBE, which brings the pure host to that functional's own volume. There is no spin–orbit coupling, and no vibration or temperature. Neighbours are listed out to 3.16 Å, or to 1.22 times the nearest one's distance if that is more. The ideal sites, and any forms of the potential's, were relaxed both from a moment of 2 μB on the guest and from none.", "known_errors": "These segregation energies haven't been checked against measurements. Wider or longer cells, or denser k-meshes, moved the energies of ten substitutional solutes in nonmagnetic elemental metals by 0.005 eV (5%) on average, and at most by 0.02. Larger cells weren't tried in compounds. A search with three times the starts and no symmetry changed one of 13 cases drawn at random, none of them an interstitial, by over 0.01 eV. That was Ni in TiN, by 0.06, which can leave its site in several directions. A metal's expansion is an estimate, corrected by the finer mesh's stress and a guessed stiffness, and can differ by 0.05 Å from its relaxed structure's.", "doubts": ["Some of these results are doubtful; see the notes after them."], "segregation_energy_on_the_site_nearest_the_fault's_middle_eV": {"r2SCAN": 0.525, "PBEsol": 0.484, "RPBE": 0.5}, "agreement": "The methods agree on the sign. They span 0.041, or 8% of their mean size.", "sites": [{"height_ang": 1.15, "segregation_energy_eV": {"r2SCAN": 0.525, "PBEsol": 0.484, "RPBE": 0.5}, "r2SCAN": {"without_the_guest": {"neighbours_ang": "2 Al at 2.535, 1 Al at 2.554, 2 Al at 2.563, 2 Al at 2.625, 1 Ir at 2.917, 4 Ir at 2.994, 1 Ir at 3.076", "bader_charge_e": -2.39}, "neighbours_ang": "2 Al at 2.595, 1 Al at 2.650, 1 Ir at 2.682, 1 Al at 2.686, 1 Al at 2.693, 1 Al at 2.708, 1 Ir at 2.710, 1 Al at 2.714, 1 Ir at 2.944, 1 Ir at 2.957, 1 Ir at 3.077, 1 Ir at 3.132", "move_off_the_site_ang": 0.27, "segregation_on_the_coarser_mesh_eV": 0.286}}, {"height_ang": 3.26, "segregation_energy_eV": {"r2SCAN": 0.972, "PBEsol": 1.033, "RPBE": 0.949}, "r2SCAN": {"without_the_guest": {"neighbours_ang": "2 Al at 2.547, 2 Al at 2.590, 2 Al at 2.597, 2 Al at 2.670, 1 Ir at 2.917, 1 Ir at 2.967, 3 Ir at 2.994, 1 Ir at 3.076", "bader_charge_e": -2.28}, "neighbours_ang": "2 Al at 2.614, 2 Al at 2.619, 2 Al at 2.636, 2 Al at 2.662, 1 Ir at 2.799, 2 Ir at 2.998, 1 Ir at 3.029, 1 Ir at 3.049, 1 Ir at 3.073", "move_off_the_site_ang": 0.09, "bader_charge_e": -0.87, "moment_muB": 1.1, "segregation_on_the_coarser_mesh_eV": 0.785}}, {"height_ang": 5.36, "segregation_energy_eV": {"r2SCAN": 0.576}, "r2SCAN": {"without_the_guest": {"neighbours_ang": "2 Al at 2.567, 4 Al at 2.593, 2 Al at 2.641, 1 Ir at 2.967, 1 Ir at 2.980, 4 Ir at 2.994", "bader_charge_e": -2.27}, "neighbours_ang": "2 Al at 2.558, 4 Al at 2.573, 2 Al at 2.603, 3 Ir at 3.017, 1 Ir at 3.039, 1 Ir at 3.052, 1 Ir at 3.059", "move_off_the_site_ang": 0.02, "bader_charge_e": -1.62, "segregation_on_the_coarser_mesh_eV": 0.493}}, {"height_ang": 9.58, "segregation_energy_eV": {"r2SCAN": 0.061}, "r2SCAN": {"without_the_guest": {"neighbours_ang": "4 Al at 2.590, 2 Al at 2.593, 2 Al at 2.604, 2 Ir at 2.986, 4 Ir at 2.993", "bader_charge_e": -2.31}, "neighbours_ang": "2 Al at 2.556, 4 Al at 2.561, 2 Al at 2.569, 2 Ir at 3.023, 4 Ir at 3.051", "move_off_the_site_ang": 0.0, "bader_charge_e": -1.79, "segregation_on_the_coarser_mesh_eV": 0.058}}, {"height_ang": 11.69, "role": "the reference", "stands_at_eV": 0.0, "r2SCAN": {"without_the_guest": {"neighbours_ang": "8 Al at 2.594, 2 Ir at 2.987, 4 Ir at 2.993", "bader_charge_e": -2.31}, "neighbours_ang": "8 Al at 2.561, 2 Ir at 3.024, 4 Ir at 3.052", "move_off_the_site_ang": 0.0, "bader_charge_e": -1.8}}], "relaxation_volume_at_the_reference_from_the_cell's_pressure_r2SCAN_ang3": 1.7, "clean_fault_r2SCAN": {"energy_mJ_per_m2": 576, "expansion_along_the_normal_ang": 0.19, "volume_for_each_site_ang3": 13.52}, "perfect_crystal_r2SCAN": {"space_group": "Pm-3m (221)", "unstrained_cell_to_which_the_indices_refer": {"a_ang": 2.994, "b_ang": 2.994, "c_ang": 2.994, "alpha": 90.0, "beta": 90.0, "gamma": 90.0}, "bulk_modulus_at_fixed_shape_and_sites_GPa": 250}, "structures_r2SCAN": {"about": "The atoms are those nearest the guest, in Å from it, with z along the fault's normal.", "cell_ang": [[0.0, 8.467, 0.0], [-8.981, 0.0, 0.0], [-1.497, 0.723, 23.471]], "at_a_height_of_1.15_ang": ["Mo 0.000 0.000 0.000", "Al -1.571 -2.057 0.162", "Al 1.585 -2.051 0.154", "Al 0.015 1.440 -2.225", "Ir -1.444 -0.768 -2.126", "Al -1.458 2.255 0.082", "Al 1.473 2.252 0.081", "Al -1.497 0.056 2.256", "Ir 1.477 -0.783 -2.134", "Al 1.511 0.057 2.254", "Ir -2.933 0.177 0.180", "Ir 2.946 0.177 0.181", "Ir 0.009 -2.026 2.315", "Ir 0.008 2.146 2.281", "Al 0.009 -2.899 -2.084", "Al -2.983 1.346 -2.100", "Al 2.997 1.343 -2.101", "Ir 0.010 -4.054 0.202", "Al 0.012 -0.704 -4.252", "Ir -3.001 -2.062 2.326", "Ir 3.016 -2.062 2.326", "Ir -2.990 2.171 2.297", "Ir 3.005 2.171 2.298", "Ir -1.509 3.446 -2.210", "Ir 1.525 3.445 -2.212", "Ir 0.008 0.042 4.419", "Al -3.000 -2.897 -2.109", "Al 3.017 -2.899 -2.107", "Ir -1.499 1.399 -4.324", "Ir 1.516 1.404 -4.325"], "at_the_reference": ["Mo 0.000 0.000 0.000", "Al -1.475 0.000 -2.093", "Al 1.475 0.000 2.093", "Al -1.476 0.000 2.093", "Al -1.475 2.094 0.000", "Al -1.475 -2.094 0.000", "Al 1.476 0.000 -2.093", "Al 1.475 2.094 0.000", "Al 1.475 -2.094 0.000", "Ir 3.024 0.000 0.000", "Ir -3.024 0.000 0.000", "Ir -0.001 2.155 -2.162", "Ir 0.000 -2.156 -2.160", "Ir 0.000 2.156 2.160", "Ir 0.001 -2.155 2.162", "Ir 0.000 -4.234 0.000", "Ir 0.000 0.002 -4.242", "Ir 0.000 -0.002 4.242", "Ir -2.998 2.128 2.123", "Ir -2.998 -2.127 2.123", "Ir 2.998 2.127 -2.123", "Ir 2.998 -2.128 -2.123", "Ir -2.998 2.127 -2.123", "Ir 2.998 -2.127 2.123", "Ir 2.999 2.127 2.123", "Ir -2.999 -2.127 -2.123"]}, "notes_on_the_results": {"doubts": ["The two farthest sites differ by 0.061 eV, or 6% of the largest energy near the fault, so the reference is that uncertain.", "The guest's moment differs by over 1 μB between sites, so their energies are of unlike magnetic states."]}, "run_times": ["r²SCAN relaxation of the perfect crystal, in the DFT code (2 atoms): 17 s on 8 vCPUs (AMD EPYC).", "a search of a boundary's structures on the learned potential PET-MAD (22 atoms): 32 s on 16 vCPUs (AMD EPYC).", "r²SCAN relaxation of a fault, with single points of it and of the perfect crystal, in the DFT code (22 atoms): 722 s on 16 vCPUs (AMD EPYC).", "a search of a guest's sites and forms on the learned potential PET-MAD (132 atoms): 49 s on 16 vCPUs (AMD EPYC).", "r²SCAN runs of the wide cell without a guest, in the DFT code, 2 runs (132 atoms): 202 to 1,190 s each on 16 vCPUs (AMD EPYC, Intel Xeon).", "r²SCAN relaxation and single point of a guest at one site, in the DFT code, 4 runs (132 atoms): 878 to 5,363 s each on 32 vCPUs (AMD EPYC, Intel Xeon).", "r²SCAN relaxation and single point of a guest at one site, in the DFT code (132 atoms): 1,230 s on 16 vCPUs (AMD EPYC).", "r²SCAN relaxation and single point of a guest at one site, in the DFT code, 5 runs (132 atoms): 72 to 133 s each on one H100.", "PBEsol search for the perfect crystal's volume, in the DFT code (2 atoms): 5 s on 8 vCPUs (AMD EPYC).", "PBEsol single points on r²SCAN's structures, in the DFT code, 2 runs (132 atoms): 488 to 759 s each on 16 vCPUs (AMD EPYC 9755).", "PBEsol single points on r²SCAN's structures, in the DFT code (132 atoms): 54 s on one H100.", "RPBE search for the perfect crystal's volume, in the DFT code (2 atoms): 6 s on 8 vCPUs (AMD EPYC).", "RPBE single points on r²SCAN's structures, in the DFT code, 2 runs (132 atoms): 523 to 593 s each on 16 vCPUs (AMD EPYC 9755, Intel Xeon 6975P-C).", "RPBE single points on r²SCAN's structures, in the DFT code (132 atoms): 55 s on one H100."]}